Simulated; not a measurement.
{"film": "amorphous InGaZnO₄", "defect": "one added Cl", "series": "Added Cl atoms in amorphous InGaZnO₄, from site to site", "method": "Plane-wave PAW DFT in our DFT code, at the one k-point (¼, ¼, ¼) and at the film's own fixed lattice. r²SCAN found the structures, with the middle of a smooth cutoff at 330 eV in the searches and then at 540 eV. HSE06, DD-PBE0 and HISS are single points at those structures, at 510 eV. DD-PBE0 has 1/ε∞ = 0.276 of exact exchange, by the film's calculated ε∞, and HISS is a double range-separated hybrid. An even number of electrons was relaxed without spin, and then tested for a lower magnetic state in r²SCAN, but not in the hybrids. \"HSE06, relaxed\" is no single point, but has each structure converged again in HSE06. At each charge DFT relaxed starting structures about the site. Where a first round of those gave a form of the wanted sort, with an even number of electrons, a learned potential proposed more. The lowest form of that sort was taken, which needn't be the lowest in the cell. Where hops were searched, it then settled, step by step, into any lower minimum that it reaches with its charge kept, either over less than 0.2 eV or, if that minimum is no hop away, by a way no higher than its lowest hop. The film wasn't annealed about it. Only the ion Cl⁻ was searched, between the film's atoms or in the place of an O that it pushes out. The first starts lay within about 3.5 Å of the chosen O, and were followed wherever they relaxed to. A hop moves the defect by over 1.5 Å, or changes which anions are bonded to each other. It keeps its charge all the way, and in r²SCAN has a barrier back of at least 0.15 eV. Ways on which the charge leaves for a band weren't aimed at, and don't count. A move of under 2.5 Å counts only if the ion both loses a metal and gains one. Changing places with an O was hardly searched. A hop may only cross the void that it's in, and leaving that can take several times as much, so the lowest doesn't show how mobile it is. A hop's barrier is r²SCAN's highest saddle over the start, with no zero-point energy or correction for images. Where it has several, those within 0.1 eV of that one were tested too, and some lower ones, as where its prefactor is large. Its rate adds the waiting time over any of them that lengthens the wait by a quarter or more in some method. An untested one may still be the slowest. A rate is along that one way, and counts no time in any minimum but the start. A hop's end may fall further. A single hop may be undone, so these aren't the activation energies of diffusion. Climbing-image nudged elastic bands (NEBs) ran towards the likeliest neighbouring minima. A saddle was sought at each hump, and any that converged was relaxed down both sides, until saddles, or NEBs with no hump, joined the two ends, or a few rounds had run. The lowest hops found are given, with each sort of end in turn. Rates are from harmonic transition-state theory with quantum modes and no thermal expansion, times Skodje and Truhlar's tunnelling factor for a parabolic barrier. A prefactor is one saddle's rate divided by exp(−barrier/kT), so it includes the zero-point energy, which the barrier leaves out. Every method's rate has r²SCAN's prefactor, in which any other mode within 15 cm⁻¹ of zero counts as 15. The modes are the whole cell's, at the lower cutoff. Structures and charges are r²SCAN's. A way that was still unjoined after a few rounds of NEBs was dropped, unless those put it under every joined hop, in which case more were run. In, Ga and Zn count as bonded to O, F or N within 2.65, 2.35 and 2.5 Å, and to Cl within 0.35 more. Two anions are bonded within 2.1 Å, or 2.3 with Cl. A metal's count of O leaves out an added O₂. Its bond to O is broken or made if it passes that length by 0.15 Å on both sides.", "film's_making": "The film is modelled by 8 cubic, periodic and stoichiometric cells of 168 atoms, with no surface and no hydrogen of their own. A learned potential cooled each from a melt, at 10 K/ps from 1,900 to 700 K, at no pressure. r²SCAN relaxed the cells to zero pressure, though a cube keeps a shear stress of about 1 GPa, and aged them: it put a vacancy (neutral, and +2) or a proton at each O, or a hydride beside each metal atom, relaxed, undid that and relaxed again, and kept any form that was over 0.04 eV lower with no O–O or metal–metal bond. A wider search can still find lower ones. A sputtered or ALD film isn't made so, and its structure may differ.", "known_errors": "At 14 sites of seven such defects in two compositions, r²SCAN's search was repeated with about twice the starts and paths. Two, of F and Cl in an O's place, found lower starts and hadn't ended. Of the others' 14 lowest barriers, eight stayed within 0.05 eV, and six fell, by 3 to 23%, so a lower hop is often missed. Converged again in cells four times as large, in r²SCAN at the lower cutoff, 13 barriers moved by 0.06 eV (root mean square; 4% of their mean), and one of them by about 20%. Another, which moves 26 atoms, didn't converge there. At the same structures, 94 r²SCAN barriers, none of them O₂'s, differed in VASP by 0.05 eV (root mean square; 4% of their mean), and the oxide ion's by 9%. Against the RPA at the same structures, 131 barriers of F, Cl, N₂ and the oxide ion differed by 8% in r²SCAN, 4% in HSE06, 5% in DD-PBE0 and 14% in HISS (root mean squares, over their mean of 1.3 eV). These defects' prefactors weren't tested, and nor was the harmonic approximation.", "lab_check": "We know of no measured barrier or rate that is surely this defect's, so these values are unchecked.", "cell": {"atoms": "In24 Ga24 Zn24 O96", "side_Å": 12.96, "film's_density_g/cm³": 5.84}, "site": "cell 4, site 130, an O that was chosen at random, apart from its cell's others", "charges": [{"charge": "−1", "start": {"it_is": "a chloride ion", "its_anions": [{"atom": "Cl", "its_metals_(and_how_many_O_each_has)": "Zn at 2.42 Å (3 O), Zn at 2.45 Å (4 O)", "Bader_charge_e": -0.69}]}, "search": "42 relaxations at neighbouring places, 33 NEBs and 33 saddles, some of which may be the same", "hops": [{"hop": "Cl moves to another place", "its_move_Å": 4.13, "its_metals": {"kept": "none", "lost": "Zn2", "gained": "In2GaZn"}, "saddles_on_the_way": 1, "film's_change": {"furthest_move": "Cl by 4.13 Å", "move_over_0.5_Å": "1 Cl and 5 O", "bonds_broken": "1 Zn–O"}, "saddle": {"its_unstable_mode_moves_most": "Cl", "its_anions": [{"atom": "Cl", "its_metals_(and_how_many_O_each_has)": "Zn at 2.26 Å (4 O), In at 2.45 Å (4 O), In at 2.71 Å (5 O)", "Bader_charge_e": -0.63}], "atoms_within_3.5_Å_of_the_moving_Cl_xyz": "Cl 0.00 0.00 0.00; Zn -1.40 1.77 -0.06; In -0.88 -2.28 0.17; In 1.59 1.16 -1.86; O 0.04 2.43 -1.23; O 2.69 0.74 0.00; O 1.22 -2.41 0.75; O -1.96 -1.27 1.67; Zn 2.77 -1.06 0.93; O -3.07 0.84 -0.55; O -0.28 -2.77 -1.79", "imaginary_wavenumber_cm⁻¹": 62}, "end": {"it_is": "a chloride ion", "its_anions": [{"atom": "Cl", "its_metals_(and_how_many_O_each_has)": "In at 2.45 Å (4 O), Zn at 2.55 Å (4 O), Ga at 2.60 Å (4 O), In at 2.63 Å (5 O)", "Bader_charge_e": -0.66}]}, "end_over_the_start_eV": {"r²SCAN": 0.67, "HSE06": 0.69, "DD-PBE0": 0.7, "HISS": 0.75, "HSE06, relaxed": 0.69}, "barrier_eV": {"r²SCAN": 1.31, "HSE06": 1.37, "DD-PBE0": 1.39, "HISS": 1.51, "HSE06, relaxed": 1.37}, "barrier's_range_across_methods": {"eV": 0.2, "percent_of_their_mean": 14}, "zero-point_change_eV": -0.02, "rates": {"100 °C": {"prefactor_THz": 3.1, "log10_of_the_rate_per_second": {"r²SCAN": -5.3, "HSE06": -6.0, "DD-PBE0": -6.3, "HISS": -8.0, "HSE06, relaxed": -6.0}, "range_in_decades": 2.7}, "250 °C": {"prefactor_THz": 2.8, "log10_of_the_rate_per_second": {"r²SCAN": -0.2, "HSE06": -0.7, "DD-PBE0": -0.9, "HISS": -2.1, "HSE06, relaxed": -0.7}, "range_in_decades": 1.9}, "400 °C": {"prefactor_THz": 2.7, "log10_of_the_rate_per_second": {"r²SCAN": 2.6, "HSE06": 2.2, "DD-PBE0": 2.0, "HISS": 1.1, "HSE06, relaxed": 2.2}, "range_in_decades": 1.5}}}, {"hop": "Cl moves to another place", "its_move_Å": 2.39, "its_metals": {"kept": "Zn", "lost": "Zn", "gained": "In2Zn"}, "saddles_on_the_way": 1, "film's_change": {"furthest_move": "O by 2.50 Å", "move_over_0.5_Å": "3 O, 1 Cl and 1 Zn", "bonds_broken": "1 In–O and 2 Zn–O", "bonds_made": "1 In–O, 1 Ga–O and 2 Zn–O"}, "saddle": {"its_unstable_mode_moves_most": "O", "its_anions": [{"atom": "Cl", "its_metals_(and_how_many_O_each_has)": "Zn at 2.35 Å (3 O), Zn at 2.76 Å (4 O), In at 2.95 Å (4 O)", "Bader_charge_e": -0.69}], "moving_O's_metals": "Zn at 1.94 Å (3 O), In at 2.03 Å (4 O), In at 2.26 Å (6 O)", "atoms_within_3.5_Å_of_the_moving_O_xyz": "O 0.00 0.00 0.00; Zn 0.91 1.64 0.49; In 1.25 -1.59 0.18; In -2.00 -0.61 0.85; Ga -1.23 0.37 -2.02; O -2.23 1.03 -0.49; O -1.85 -1.72 -1.03; O -0.17 -3.00 0.75; Cl 2.36 0.49 1.95; O 1.87 2.31 -1.03; O -0.05 -0.44 -3.26; O 1.69 -2.38 -1.72; O -1.83 0.99 2.70; O 0.17 2.97 1.80", "imaginary_wavenumber_cm⁻¹": 84}, "end": {"it_is": "a chloride ion", "its_anions": [{"atom": "Cl", "its_metals_(and_how_many_O_each_has)": "Zn at 2.43 Å (3 O), Zn at 2.45 Å (4 O), In at 2.54 Å (4 O), In at 2.79 Å (5 O)", "Bader_charge_e": -0.65}]}, "end_over_the_start_eV": {"r²SCAN": 0.56, "HSE06": 0.72, "DD-PBE0": 0.75, "HISS": 0.9, "HSE06, relaxed": 0.72}, "barrier_eV": {"r²SCAN": 1.33, "HSE06": 1.45, "DD-PBE0": 1.49, "HISS": 1.71}, "barrier's_range_across_methods": {"eV": 0.38, "percent_of_their_mean": 26}, "zero-point_change_eV": -0.09, "rates": {"100 °C": {"prefactor_THz": 650.0, "log10_of_the_rate_per_second": {"r²SCAN": -3.1, "HSE06": -4.8, "DD-PBE0": -5.4, "HISS": -8.3}, "range_in_decades": 5.2}, "250 °C": {"prefactor_THz": 480.0, "log10_of_the_rate_per_second": {"r²SCAN": 1.9, "HSE06": 0.7, "DD-PBE0": 0.3, "HISS": -1.8}, "range_in_decades": 3.7}, "400 °C": {"prefactor_THz": 430.0, "log10_of_the_rate_per_second": {"r²SCAN": 4.7, "HSE06": 3.8, "DD-PBE0": 3.4, "HISS": 1.8}, "range_in_decades": 2.9}}, "notes": ["At the saddle, relaxing in HSE06 led to another structure, with a move of 1.1 Å, so that has no value."]}], "barriers_of_the_other_hops_that_were_found,_in_r²SCAN_at_the_lower_cutoff_eV": [1.91, 1.92, 2.62], "notes": ["While its hops were searched, it settled 0.41 eV under the first search's lowest form, in r²SCAN, and they start from there.", "r²SCAN's search also met a minimum 0.20 eV under the start, with the defect 6.4 Å away and 13 of the atoms moved by over 0.5 Å. That may be a gain of the film's own."]}], "note_on_the_runs": "A run of rough relaxations has up to four, with the time of all and the steps of the longest.", "run_times": ["rough r²SCAN relaxations of a search, in our DFT code, 12 runs (169 atoms): 283 to 3,272 s each on 4 vCPUs (AMD EPYC, Intel Xeon).", "rough r²SCAN bands, with their saddles and descents, in our DFT code, 33 runs (169 atoms): 383 to 8,670 s each on 4 vCPUs (AMD EPYC, Intel Xeon).", "r²SCAN saddle search and single point, in our DFT code, 2 runs (169 atoms): 257 to 345 s each on 8 vCPUs (AMD EPYC, Intel Xeon).", "single points in HSE06, DD-PBE0, HISS, with the search for lower states, in our DFT code, 4 runs (169 atoms): 43 to 79 s each on one H100.", "HSE06 saddle search and single point, in our DFT code, 2 runs (169 atoms): 28 to 97 s each on one H100.", "r²SCAN relaxation and single point, in our DFT code, 2 runs (169 atoms): 220 to 321 s each on 8 vCPUs (AMD EPYC, Intel Xeon).", "HSE06 relaxation and single point, in our DFT code, 2 runs (169 atoms): 24 to 35 s each on one H100.", "the whole cell's rough r²SCAN force constants, by finite differences, in our DFT code, 3 runs (169 atoms): 190 to 227 s each on one H100."]}